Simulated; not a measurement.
{"formula": "CaPt4Sn2", "space_group": "P4_2/mnm", "property": "orbital make-up of the electronic states", "method": {"name": "r²SCAN, with Löwdin's projections of the states", "program": "our DFT code", "known_error": "In our tests on 61 crystals, our DFT code and VASP agreed within 0.05 eV on a centre and 1 point on a share nine times in ten, but another choice of orbitals often changes a share by 10 to 60% of itself, and typically moves a centre by 0.1 eV, or by 0.3 for an early metal's d and 0.7 for a metal's p."}, "notes": ["Our DFT code projects the states on free atoms' orbitals, made orthogonal by Löwdin's method, and our own script averages over energy, so counts and shares are approximate.", "A shell's centre is the mean energy of the middle 80% of its filled states, over all its element's atoms, and its marks are the means around their 10% and 90% points. Its count includes its share of the bonds, so a formally empty shell has one too.", "Energies are from the Fermi level, and states are counted down to −12 eV, or −17 for Sn 5s and Sn 5p. A shell may have gaps between its marks, so its centre is a mean and needn't be a level. Weight in a distant band can pull a mark far out, and the centre too.", "Densities of states are of both spins, and are converged to about 5%, except beside narrow peaks and in dips. Those at the Fermi level are averaged over about 0.1 eV, so beside a steep edge they take in its tail.", "The rest of the states lies in shells that aren't named, such as most elements' outer s, or in no orbital, as between the atoms. Most metals' empty p shells aren't projected on, so their neighbours' counts and shares take in part of that weight.", "The empty d shell of Ca is projected on for the shares, and not for the counts.", "The d shell of Ca is wide enough to take in part of the neighbours' states, so its weight at the Fermi level can be too high.", "These states are calculated without spin–orbit coupling, which would split Pt 5d and Sn 5p."], "structure": {"cell": {"a": 8.023, "c": 4.23}, "sites": [["Ca", "2a", 0, 0, 0], ["Pt", "8i", 0.1597, 0.5849, 0], ["Sn", "4f", 0.2779, 0.2779, 0]], "relaxed_in": "r²SCAN", "starting_structure": "a guess, made by putting other elements into a known structure and scaling its cell"}, "values": {"filled_shells": {"Pt 5d": {"electrons_per_atom": 9.1, "centre_eV": -3.43, "lower_mark_eV": -5.5, "upper_mark_eV": -1.5}, "Sn 5s": {"electrons_per_atom": 1.5, "centre_eV": -8.48, "lower_mark_eV": -10.1, "upper_mark_eV": -2.2}, "Sn 5p": {"electrons_per_atom": 2.9, "centre_eV": -4.16, "lower_mark_eV": -6.6, "upper_mark_eV": -0.9}}, "states_at_the_fermi_level_per_eV_per_atom": 0.4, "mean_states_per_eV_per_atom_in_ranges_from_the_fermi_level": {"−1.5 to 0 eV": 0.47, "−0.3 to 0 eV": 0.34, "0 to 0.3 eV": 0.53, "0 to 1.5 eV": 0.46}, "shares_at_the_fermi_level_percent": {"Pt 5d": 46, "Sn 5p": 30, "Ca 3d": 10, "Sn 5s": 4, "the rest": 11}, "states_at_the_fermi_level_per_eV_per_atom_of_its_element": {"Ca 3d": 0.28, "Pt 5d": 0.32, "Sn 5s": 0.051, "Sn 5p": 0.42}}, "ground_state": {"method": "r²SCAN", "program": "our DFT code", "energy_above_hull_meV_per_atom": 165, "magnetic_order": "none"}, "notes_on_the_results": {"notes": ["Within 1.5 eV of the Fermi level the density of states, per eV and atom and averaged over about 0.1 eV, is highest (1.07) at the lower end of that range. Within 1.5 eV of the Fermi level it is lowest (0.32) at −0.30 eV.", "The remaining notes are on the crystal's structure and ground state.", "Another structure of this formula, one built by analogy with a form of CaNi₄Sn₂, in space group I4/mcm, lies 54 meV per atom below the crystal."]}, "run_times": {"this_property": ["Our DFT code, r²SCAN single point with density of states, 2 runs (14 atoms, 225 k-points, 1,024-point k-mesh for the density of states): 63 to 73 s each on 16 vCPUs (Intel Xeon).", "Of these, the runs added for the analysis of the shells (methods run: r²SCAN) used 17 vCPU-minutes.", "Of these, the runs added for the analysis of the Fermi level (methods run: r²SCAN) used 19 vCPU-minutes.", "A calculation may also rest on runs that weren't added for it."]}}